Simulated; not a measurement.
{"formula": "YScIr2Ge4", "space_group": "Immm", "property": "Bader charges", "method": {"name": "r²SCAN, with Bader's analysis of the density", "program": "our DFT code", "known_error": "In our tests on over 100 crystals, our DFT code's and VASP's mean charges of an element differed by 0.01 e in the median, and by about 0.3 e at most, in perchlorates, where our DFT code's match a calculation with all the electrons."}, "notes": ["Sites are numbered by element in the order of the structure's list, and are given only where an element's atoms differ by 0.05 e or more.", "A Bader charge is not an oxidation state: in a salt it's usually smaller, and in an alloy it also counts how the atoms share the space.", "Our own script averages the atoms' charges, and gives any maximum of the density on a bond between two like atoms of a non-metal or metalloid to those atoms.", "Electrons between the atoms, as in an electride, count as an atom's unless the density has a maximum there.", "The values leave out spin–orbit coupling."], "values": {"mean_charges_e": {"Y": 1.79, "Sc": 1.6, "Ir": -1.44, "Ge": -0.13}, "charges_of_unlike_sites_e": {"Ge1": -0.13, "Ge2": -0.57, "Ge3": 0.09}, "mean_basin_volumes_Å3": {"Y": 15.9, "Sc": 11.1, "Ir": 23.1, "Ge": 18.2}}, "structure": {"cell": {"a": 4.17, "b": 8.716, "c": 16.069}, "sites": [["Y", "4g", 0, 0.2402, 0], ["Sc", "4i", 0, 0, 0.2053], ["Ir", "8l", 0, 0.2492, 0.3538], ["Ge", "4i", 0, 0, 0.4231], ["Ge", "4j", 0.5, 0, 0.0778], ["Ge", "8l", 0, 0.3488, 0.2048]], "relaxed_in": "r²SCAN", "starting_structure": "a guess, made by putting other elements into another crystal's structure, and relaxing or resizing it with learned potentials"}, "ground_state": {"method": "r²SCAN", "program": "our DFT code", "energy_above_hull_meV_per_atom": 0, "magnetic_order": "none"}, "run_times": {"this_property": ["Our DFT code, r²SCAN single point with Bader charges (16 atoms, 288 k-points): 25 s on 16 vCPUs (AMD EPYC)."]}}